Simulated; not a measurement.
{"formula": "AuSiAs", "space_group": "C2", "property": "Seebeck coefficient against doping and temperature", "of": {"carriers": "electrons"}, "method": {"name": "Boltzmann equation at a constant relaxation time, on HSE06's bands with spin–orbit coupling, as our own script fitted them to its levels and r²SCAN's", "program": "The DFT code and BoltzTraP2 26.3.1", "known_error": "In our tests on 16 doped crystals with gaps under 1 eV in r²SCAN, it missed 66 measured coefficients by 20 μV/K in the median, and nine in ten by under 70."}, "notes": ["BoltzTraP2 interpolated the bands from 621 k-points that symmetry leaves distinct, and misses further points near the edges by about 3 meV.", "Each mass is that of one parabolic band with as many electrons and the same conductivity or Seebeck coefficient. Those are of the electrons alone, and count the undoped crystal's own among them.", "The values without an axis are for grains of all orientations side by side. In so low a symmetry the axes are the conductivity's principal ones, which are found anew at each doping and temperature.", "While one sign of carrier conducts, the coefficient depends on how the relaxation time changes with energy, and not on its length. The second set of values has scattering in proportion to the density of states, which in doped crystals missed measurements by more, nearly always falling short, and sometimes had the wrong sign.", "The highest power factor is sought among the dopings of 10¹⁷ to 10²¹ per cm³ that give the coefficient the carriers' own sign, and leave the Fermi level within 0.5 eV of the gap.", "Doping only moves the Fermi level in the static crystal's bands, which is crude at 10²¹ per cm³. Phonon drag and polarons are left out, and whether the crystal can be so doped or so heated isn't calculated."], "caution": "Some of these results are doubtful; see the notes after them.", "values": {"net_doping_per_cm3": [1e+18, 1e+19, 1e+20, 1e+21], "seebeck_coefficient_microvolt_per_K": {"300 K": [-478, -294, -146, -44], "600 K": [-610, -415, -230, -84], "900 K": [-254, -465, -284, -117]}, "seebeck_coefficient_with_scattering_by_density_of_states_microvolt_per_K": {"300 K": [-331, -154, -71, -17], "600 K": [-487, -296, -141, -40], "900 K": [-191, -366, -198, -64]}, "seebeck_coefficient_by_axis_microvolt_per_K": {"best conducting": {"300 K": [-474, -290, -140, -43], "600 K": [-603, -409, -224, -83], "900 K": [-222, -460, -280, -116]}, "second": {"300 K": [-466, -283, -135, -40], "600 K": [-595, -400, -216, -77], "900 K": [-478, -456, -270, -108]}, "third": {"300 K": [-557, -370, -197, -51], "600 K": [-666, -471, -274, -94], "900 K": [-71, -492, -316, -128]}}, "conductivity_over_relaxation_time_1e18_per_ohm_m_s": {"300 K": [0.095, 0.92, 8.4, 71], "600 K": [0.082, 0.82, 7.9, 68], "900 K": [0.15, 0.76, 7.4, 64]}, "conductivity_over_relaxation_time_by_axis_1e18_per_ohm_m_s": {"best conducting": {"300 K": [0.15, 1.5, 13, 100], "600 K": [0.13, 1.2, 12, 97], "900 K": [0.23, 1.1, 11, 92]}, "second": {"300 K": [0.11, 1.1, 9.0, 61], "600 K": [0.085, 0.85, 7.9, 59], "900 K": [0.12, 0.73, 6.9, 55]}, "third": {"300 K": [0.024, 0.25, 3.3, 51], "600 K": [0.037, 0.37, 4.0, 49], "900 K": [0.11, 0.43, 4.3, 46]}}, "undoped_seebeck_coefficient_microvolt_per_K": {"600 K": 96, "900 K": 67}, "undoped_seebeck_coefficient_with_scattering_by_density_of_states_microvolt_per_K": {"600 K": 129, "900 K": 77}, "undoped_seebeck_coefficient_by_axis_microvolt_per_K": {"best conducting": {"600 K": 193, "900 K": 111}, "second": {"600 K": 401, "900 K": 275}, "third": {"600 K": -532, "900 K": -334}}, "undoped_conductivity_over_relaxation_time_1e18_per_ohm_m_s": {"600 K": 0.0049, "900 K": 0.14}, "undoped_conductivity_over_relaxation_time_by_axis_1e18_per_ohm_m_s": {"best conducting": {"600 K": 0.0083, "900 K": 0.22}, "second": {"600 K": 0.0034, "900 K": 0.11}, "third": {"600 K": 0.003, "900 K": 0.083}}, "undoped_carriers_of_each_sign_per_cm3": {"600 K": 2.6e+16, "900 K": 8.3e+17}, "fermi_level_above_the_conduction_band_bottom_eV": {"300 K": [-0.06, 0.0, 0.09, 0.28], "600 K": [-0.21, -0.08, 0.05, 0.27], "900 K": [-0.35, -0.2, -0.01, 0.25]}, "conductivity_mass_in_electron_masses": {"300 K": [0.3, 0.31, 0.33, 0.4], "600 K": [0.34, 0.34, 0.36, 0.41], "900 K": [0.37, 0.38, 0.38, 0.44]}, "seebeck_mass_in_electron_masses": {"300 K": [0.89, 0.97, 1.3, 1.5], "600 K": [1.2, 1.3, 1.3, 1.5], "900 K": [1.4, 1.4, 1.4, 1.4]}, "highest_power_factor_over_relaxation_time_1e10_W_per_m_K2_s": {"300 K": 19, "600 K": 54, "900 K": 91}, "doping_at_that_power_factor_per_cm3": {"300 K": 2e+20, "600 K": 4e+20, "900 K": 6e+20}, "seebeck_coefficient_at_that_power_factor_microvolt_per_K": {"300 K": -110, "600 K": -132, "900 K": -146}, "gap_of_these_bands_eV": 0.78}, "structure": {"cell": {"a": 7.409, "b": 6.152, "c": 6.238, "beta": 119.1}, "sites": [["Au", "4c", 0.2497, 0, 0.2624], ["Si", "4c", 0.1812, 0.8664, 0.5776], ["As", "4c", 0.1881, 0.618, 0.0882]], "relaxed_in": "r²SCAN", "starting_structure": "a guess, made by putting other elements into another crystal's structure, and relaxing or resizing it with learned potentials"}, "ground_state": {"method": "r²SCAN", "program": "dft", "energy_above_hull_meV_per_atom": 46, "magnetic_order": "none"}, "notes_on_the_results": {"notes": ["The bands are r²SCAN's, corrected by a fit to HSE06's own levels at 62 k-points. Near the edges the fit misses a point that is left out of it by about 4 meV, on average.", "The bands have a gap of 0.78 eV, against a gap of 0.60 eV in r²SCAN with spin–orbit coupling. HSE06 was made self-consistent on a thin k-mesh, which can widen a narrow gap by about 0.05 eV.", "Within 0.3 eV of their bottom, the conduction bands have minima at a point near k = (0.52, 0, −0.67) (2 valleys, in one spin–orbit branch), at a point near k = (0.52, 0, −0.65) (2 valleys, in one spin–orbit branch, 0.04 eV higher), at a point near k = (0.48, 0.29, −0.69) (4 valleys, in one spin–orbit branch, 0.08 eV higher), at a point near k = (0.3, 0.58, −0.42) (4 valleys, in one spin–orbit branch, 0.14 eV higher) and further off at other points. Here k is in the reciprocal axes of the conventional cell. Valleys with a barrier of under 15 meV between them count as one. Where the coupling parts the spins, a valley that is named for a point may lie beside it.", "The undoped crystal's own electrons and holes change the coefficient by 10 μV/K or more up to 10¹⁹ per cm³ at 900 K, and the second set's often at heavier doping and lower temperature too. Those values hang on the gap, and on giving electrons and holes the same relaxation time.", "The undoped values hang on the gap, and the coefficient above all on the assumption that electrons and holes have the same relaxation time. At 600 K they hold only for a perfect crystal, since a real one's defects can outnumber so few carriers. At 300 K the gap is too wide for the sums to give them.", "The remaining notes are on the crystal's structure and ground state.", "The crystal lies 46 meV per atom above another structure of this formula, one from our own calculations in space group Cc.", "At its size, the gap in r²SCAN is typically 20 to 40% too narrow, by our tests, and can be under half the real one."]}, "run_times": {"this_property": ["r²SCAN+SOC single point with band energies, 8 runs (6 atoms, 144 k-points): from 13 s (bands at 14 k-points) to 30 s (bands at 151 k-points) on 16 vCPUs (AMD EPYC), summing to 2.8 min.", "Gaussian-process model of a hybrid's correction to the bands, 3 runs: 2 s each on 4 vCPUs (AMD EPYC), summing to 6 s.", "HSE06+SOC single point with band energies, 2 runs (6 atoms, 36 k-points, light settings): 61 s (bands at 20 k-points) and 65 s (bands at 28 k-points) on 16 vCPUs (AMD EPYC).", "BoltzTraP2, band interpolation and Boltzmann transport (6 atoms, 10 bands, 621 irreducible k-points): 11 s on 4 vCPUs (AMD EPYC).", "BoltzTraP2, band interpolation and search for valleys (6 atoms, 10 bands, 621 irreducible k-points): 7 s on 4 vCPUs (AMD EPYC).", "Together these used 80 vCPU-minutes."]}}